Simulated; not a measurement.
{"title": "Ar dissolved in Ta₄N₅, between its sites and at its vacancies", "series": ["Ar in conducting nitrides, at vacancies", "Ar in conducting nitrides, between the sites", "Light impurities in Ta₄N₅, at N vacancies", "Light impurities in Ta₄N₅, at Ta vacancies", "Light impurities in Ta₄N₅, between the sites"], "method": "Plane-wave PAW DFT in VASP 6.6.1, in a neutral periodic cell of the ideal crystal, of fixed size, with no spin–orbit coupling. The supercells have no spin, though PBEsol tested the guest's main structures for a moment. The learned potentials PET-MAD-S 1.6 and PET-OMat-S 1.0 proposed structures and shaped the optimiser's steps, and give none of the values. r²SCAN relaxed them with quicker settings: a coarse 2×2×2 k-mesh, a smearing of 0.2 eV, a cutoff of 400 eV, and softer PAW datasets, some with fewer semicore shells. Those also gave the guest's force constants, by central differences with the host held still. Its final energies are single points at 500 eV, with the recommended or harder datasets, on a 5×5×5 mesh in the coarse mesh's density (Harris's energy), extrapolated from a smearing of 0.1 eV to none. For those each structure was given any symmetry that it had within 0.1 Å, and stretched to those datasets' lattice, which was relaxed at 800 eV. r²SCAN+rVV10, PBEsol and RPBE gave single points at those structures on the coarse mesh, stretched to each one's own lattice (for r²SCAN+rVV10 only to first order, by the pressure), and take r²SCAN's correction for the mesh and its force constants. Each relaxed its own gases and elements.", "search": "Each potential relaxed the guest from starts all over the crystal and within 2.8 Å of each vacancy, and shook the lowest forms. Forms with a neighbour of another element in the vacancy, and the guest at that neighbour's site, were also sought. r²SCAN screened the unlike low ones by single points, and relaxed the likeliest. A lower form can be missed, and the guest meets no other defect or guest. Twenty random cases were searched again, harder and from another seed but with the same potentials. They gave no lower interstitial, and one trap that was 0.04 eV lower. ", "definitions": "A solution energy is that of putting one guest atom in the crystal, in the lowest form found, and is positive where that costs energy. It's static unless it has the zero-point energies, of the guest and the gas alone. At a vacancy the guest may take the empty site or lie beside it, and the removed atom joins its own pure element (N₂ gas; body-centred cubic Ta), so those energies are lower in a crystal that is poor in that element, and the sites are not for one equilibrium. A binding energy is that gained when an interstitial guest meets a vacancy that is already there. A solubility is the guests per host atom in equilibrium with 1 bar of each named gas, for an ideal gas and guests that don't meet. Above about −2 it only says how far the guest's activity must fall for the solution to be dilute, and any compound that the guest forms with the host would cap it. Values at a temperature count the guest's own harmonic vibrations and its equivalent places, but not the host's vibrations, expansion, melting or changes of phase, which can be worth a decade or two. A relaxation volume is the defect's swelling of the crystal at a fixed shape: the rise in the cell's pressure times its volume, over the bulk modulus for an even scaling of the perfect crystal. A free crystal's can differ much where the crystal is anisotropic or its atoms shift under pressure, and a small one even in sign. The strain energy is roughly what the even swelling would release, and hasn't been taken off.", "known_errors": "We found no sound measurement for this sort of guest and host, so these values are unchecked. In tests, a still finer mesh moved solution and binding energies by up to 0.07 eV (6%) in eight cases, harder datasets at 600 eV by up to 0.04 eV (1%) in six, and a self-consistent density moved five solution energies by up to 0.03 eV (1%). Seventeen metals' vacancies were within 3% of a second program's. The fine mesh's own correction can be 0.6 eV (20 to 60%), so the other methods, which borrow it, aren't wholly independent. The cell's size wasn't tested. Relaxation volumes come from the coarse mesh, and were up to 12% off for five interstitials, and probably about 20% for copper's vacancy, though one doubtful test gave 50%.", "host": {"name": "Ta₄N₅", "structure": "rock salt with ordered vacancies on a fifth of the metal sites", "space_group": "I4/m (87)", "r²SCAN lattice constants, Å": [6.871, 6.871, 4.273], "r²SCAN bulk modulus, under a uniform stretch with no relaxation, GPa": 336, "supercell": "135 sites, about 13 Å or more from their images", "formation energy, eV per atom": {"r²SCAN": -1.24, "r²SCAN+rVV10": -1.31, "PBEsol": -1.26, "RPBE": -0.89}, "r²SCAN mean Bader charges, e": {"Ta": 2.13, "N": -1.7}}, "forms": {"as an interstitial": {"solution energy, eV": {"from Ar gas": {"static": {"r²SCAN": 7.99, "r²SCAN+rVV10": 7.75, "PBEsol": 7.87, "RPBE": 8.4}, "with zero-point energies": {"r²SCAN": 8.04, "r²SCAN+rVV10": 7.81, "PBEsol": 7.93, "RPBE": 8.46}}}, "agreement": "r²SCAN, r²SCAN+rVV10, PBEsol and RPBE put the static solution energy from Ar gas from 7.75 to 8.40 eV, a spread of 8% of r²SCAN's value.", "log₁₀ of the solubility in this form": {"under Ar": {"100 °C": {"r²SCAN": -116.4, "r²SCAN+rVV10": -113.2, "PBEsol": -114.8, "RPBE": -122.0}, "400 °C": {"r²SCAN": -68.1, "r²SCAN+rVV10": -66.4, "PBEsol": -67.3, "RPBE": -71.2}, "800 °C": {"r²SCAN": -45.7, "r²SCAN+rVV10": -44.6, "PBEsol": -45.2, "RPBE": -47.7}}}, "r²SCAN's lowest form": {"form": "The guest lies 2.14 Å from the nearest site, which is one of N.", "guest's nearest atoms' distances, Å": {"N": [2.42, 2.42, 2.42, 2.42, 2.45, 2.45], "Ta": [3.05, 3.05, 3.05, 3.05, 3.05, 3.05, 3.05, 3.05]}, "guest's Bader charge, e": -0.19, "guest's Bader volume, Å³": 13.4, "quanta of the guest's vibrations, meV": [38, 38, 39], "relaxation volume, Å³": 13.2, "strain energy of the fixed cell, eV": 0.12, "atoms around the guest (x y z from it, Å)": "N -2.31 0.71 0.00; N -0.71 -2.31 0.00; N 0.71 2.31 0.00; N 2.31 -0.71 0.00; N 0.00 0.00 2.45; N 0.00 0.00 -2.45; Ta -0.73 -1.95 2.22; Ta -1.95 0.73 2.22; Ta 1.95 -0.73 2.22; Ta 0.73 1.95 2.22; Ta -0.73 -1.95 -2.22; Ta -1.95 0.73 -2.22; Ta 1.95 -0.73 -2.22; Ta 0.73 1.95 -2.22; Ta -2.78 -1.53 0.00; Ta -1.53 2.78 0.00; Ta 1.53 -2.78 0.00; Ta 2.78 1.53 0.00"}}, "at the N vacancy": {"site": "N has 2 kinds of site, and its lowest vacancy found is on the Wyckoff site 8h alone, and on the site 2b with the guest, so the binding energy includes that move.", "lone vacancy's formation energy, eV": {"r²SCAN": 2.77, "r²SCAN+rVV10": 2.97, "PBEsol": 2.93, "RPBE": 2.14}, "solution energy, with the making of the vacancy, eV": {"from Ar gas": {"static": {"r²SCAN": 9.11, "r²SCAN+rVV10": 9.17, "PBEsol": 9.08, "RPBE": 8.92}, "with zero-point energies": {"r²SCAN": 9.15, "r²SCAN+rVV10": 9.22, "PBEsol": 9.12, "RPBE": 8.96}}}, "binding energy, eV": {"static": {"r²SCAN": 1.65, "r²SCAN+rVV10": 1.55, "PBEsol": 1.72, "RPBE": 1.62}, "with zero-point energies": {"r²SCAN": 1.66, "r²SCAN+rVV10": 1.56, "PBEsol": 1.73, "RPBE": 1.64}}, "agreement": "r²SCAN, r²SCAN+rVV10, PBEsol and RPBE put the static binding energy from 1.55 to 1.72 eV, a spread of 10% of r²SCAN's value.", "log₁₀ of the vacancies per host atom that would trap half of the guests": {"100 °C": {"r²SCAN": -23.1, "r²SCAN+rVV10": -21.7, "PBEsol": -24.0, "RPBE": -22.7}, "400 °C": {"r²SCAN": -13.2, "r²SCAN+rVV10": -12.4, "PBEsol": -13.7, "RPBE": -13.0}, "800 °C": {"r²SCAN": -8.5, "r²SCAN+rVV10": -8.1, "PBEsol": -8.9, "RPBE": -8.4}}, "in r²SCAN": {"form": "The guest is on a site of N, 0.5 Å from its centre.", "guest's nearest atoms' distances, Å": {"Ta": [2.6, 2.6, 2.6, 2.6], "N": [2.76, 2.76, 2.76, 2.76, 3.02, 3.02, 3.02, 3.02]}, "guest's Bader charge, e": -0.1, "guest's Bader volume, Å³": 16.1, "quanta of the guest's vibrations, meV": [15, 37, 37], "relaxation volume, Å³": 15.4, "strain energy of the fixed cell, eV": 0.16, "atoms around the guest (x y z from it, Å)": "Ta 2.37 -0.95 -0.52; Ta 0.95 2.37 -0.52; Ta -0.95 -2.37 -0.52; Ta -2.37 0.95 -0.52; N -2.16 0.63 1.60; N -0.63 -2.16 1.60; N 0.63 2.16 1.60; N 2.16 -0.63 1.60; N 1.21 -2.72 -0.50; N -1.21 2.72 -0.50; N 2.72 1.21 -0.50; N -2.72 -1.21 -0.50; N -2.11 0.62 -2.59; N -0.62 -2.11 -2.59; N 0.62 2.11 -2.59; N 2.11 -0.62 -2.59"}}, "at the Ta vacancy": {"lone vacancy's formation energy, eV": {"r²SCAN": 1.9, "r²SCAN+rVV10": 2.14, "PBEsol": 3.01, "RPBE": 1.86}, "solution energy, with the making of the vacancy, eV": {"from Ar gas": {"static": {"r²SCAN": 9.12, "r²SCAN+rVV10": 9.13, "PBEsol": 9.91, "RPBE": 9.43}, "with zero-point energies": {"r²SCAN": 9.18, "r²SCAN+rVV10": 9.18, "PBEsol": 9.97, "RPBE": 9.49}}}, "binding energy, eV": {"static": {"r²SCAN": 0.77, "r²SCAN+rVV10": 0.77, "PBEsol": 0.97, "RPBE": 0.83}, "with zero-point energies": {"r²SCAN": 0.77, "r²SCAN+rVV10": 0.77, "PBEsol": 0.97, "RPBE": 0.83}}, "agreement": "r²SCAN, r²SCAN+rVV10, PBEsol and RPBE put the static binding energy from 0.77 to 0.97 eV, a spread of 26% of r²SCAN's value.", "log₁₀ of the vacancies per host atom that would trap half of the guests": {"100 °C": {"r²SCAN": -11.3, "r²SCAN+rVV10": -11.3, "PBEsol": -14.0, "RPBE": -12.2}, "400 °C": {"r²SCAN": -6.7, "r²SCAN+rVV10": -6.7, "PBEsol": -8.2, "RPBE": -7.2}, "800 °C": {"r²SCAN": -4.6, "r²SCAN+rVV10": -4.6, "PBEsol": -5.5, "RPBE": -4.9}}, "in r²SCAN": {"form": "The guest is on a site of Ta, 0.19 Å from its centre.", "guest's nearest atoms' distances, Å": {"N": [2.34, 2.41, 2.41, 2.43, 2.48, 2.54], "Ta": [2.67, 2.75, 3.0, 3.0]}, "guest's Bader charge, e": -0.11, "guest's Bader volume, Å³": 14.0, "quanta of the guest's vibrations, meV": [36, 38, 40], "relaxation volume, Å³": 11.4, "strain energy of the fixed cell, eV": 0.09, "atoms around the guest (x y z from it, Å)": "N 0.82 2.19 0.00; N -0.08 -0.48 -2.36; N -0.08 -0.48 2.36; N -2.35 0.62 0.00; N 2.20 -1.13 0.00; N -0.71 -2.44 0.00; Ta -1.09 2.44 0.00; Ta 2.58 0.96 0.00; Ta -2.14 0.27 -2.08; Ta -2.14 0.27 2.08; Ta 2.11 -0.97 -2.07; Ta 2.11 -0.97 2.07; Ta -0.82 -2.38 -2.04; Ta -0.82 -2.38 2.04; Ta 1.38 -3.11 0.00"}}}, "run_times": ["a perfect crystal, relaxed in r²SCAN in VASP, 3 runs (1 to 9 atoms): 60 to 4,619 s each on 32 vCPUs (AMD EPYC).", "a perfect crystal, relaxed in PBEsol in VASP, 2 runs (1 to 9 atoms): 65 to 3,890 s each on 32 vCPUs (AMD EPYC, Intel Xeon).", "a perfect crystal, relaxed in RPBE in VASP, 2 runs (1 to 9 atoms): 53 to 4,510 s each on 32 vCPUs (AMD EPYC).", "a perfect crystal, relaxed in r²SCAN+rVV10 in VASP, 2 runs (1 to 9 atoms): 73 to 2,811 s each on 32 vCPUs (AMD EPYC).", "a reference gas, relaxed in r²SCAN in VASP, with its vibrations, 2 runs (1 to 2 atoms): 55 to 351 s each on 16 vCPUs (AMD EPYC).", "a reference gas, relaxed in PBEsol in VASP, with its vibrations, 2 runs (1 to 2 atoms): 25 to 131 s each on 16 vCPUs (AMD EPYC, Intel Xeon).", "a reference gas, relaxed in RPBE in VASP, with its vibrations, 2 runs (1 to 2 atoms): 31 to 185 s each on 16 vCPUs (AMD EPYC).", "a reference gas, relaxed in r²SCAN+rVV10 in VASP, with its vibrations, 2 runs (1 to 2 atoms): 80 to 1,448 s each on 16 vCPUs (AMD EPYC, Intel Xeon).", "single points in r²SCAN and r²SCAN+rVV10 in VASP, with Bader charges by critic2, and r²SCAN's levels on the fine mesh, 10 runs (134 to 136 atoms): 3,514 to 17,079 s each on 32 vCPUs (AMD EPYC, Intel Xeon).", "a PBEsol single point in VASP, on the coarse mesh, 10 runs (134 to 136 atoms): 796 to 1,747 s each on 16 vCPUs (AMD EPYC).", "a RPBE single point in VASP, on the coarse mesh, 10 runs (134 to 136 atoms): 1,195 to 2,057 s each on 16 vCPUs (AMD EPYC, Intel Xeon).", "a search for forms and paths with the learned potential PET-MAD-S 1.6, which only proposes structures (136 atoms): 2,505 s on 8 vCPUs (Intel Xeon).", "a search for forms and paths with the learned potential PET-OMat-S 1.0, which only proposes structures (136 atoms): 1,295 s on 8 vCPUs (Intel Xeon).", "the choice of the next runs, with any further paths from the learned potential PET-MAD-S 1.6, 15 runs: 2 to 737 s each on 4 vCPUs (AMD EPYC, Intel Xeon).", "a r²SCAN single point in VASP, to screen a proposed structure, 98 runs (134 to 136 atoms): 564 to 1,650 s each on 16 vCPUs (AMD EPYC, Intel Xeon).", "a r²SCAN relaxation in VASP, with the guest's force constants, 7 runs (135 to 136 atoms): 3,205 to 7,358 s each on 32 vCPUs (AMD EPYC).", "a r²SCAN search for a saddle in VASP, with the guest's force constants and a descent to its ends, 9 runs (136 atoms): 1,433 to 17,953 s each on 32 vCPUs (AMD EPYC, Intel Xeon).", "a r²SCAN search for a saddle in VASP, from an elastic band, with the guest's force constants and a descent to its ends (136 atoms): 11,887 s on 32 vCPUs (AMD EPYC).", "PBEsol single points in VASP, with and without spin, 4 runs (135 to 136 atoms): 2,044 to 2,345 s each on 16 vCPUs (AMD EPYC, Intel Xeon).", "a search for single sites' forms with the learned potential PET-MAD-S 1.6, which only proposes structures, 2 runs (134 atoms): 844 to 1,508 s each on 4 vCPUs (AMD EPYC).", "a search for single sites' forms with the learned potential PET-OMat-S 1.0, which only proposes structures, 2 runs (134 atoms): 623 to 986 s each on 4 vCPUs (AMD EPYC).", "a r²SCAN relaxation in VASP, 3 runs (134 atoms): 2,494 to 3,855 s each on 32 vCPUs (AMD EPYC, Intel Xeon).", "a search for the guest's forms at a vacancy with the learned potential PET-MAD-S 1.6, which only proposes structures, 4 runs (135 atoms): 236 to 918 s each on 8 vCPUs (AMD EPYC, Intel Xeon).", "a search for the guest's forms at a vacancy with the learned potential PET-OMat-S 1.0, which only proposes structures, 2 runs (135 atoms): 156 to 196 s each on 8 vCPUs (Intel Xeon)."]}